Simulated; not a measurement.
{"formula": "BaNi2Al", "space_group": "Pmmn", "property": "plasma frequency and Fermi velocity", "method": {"name": "r²SCAN", "program": "The DFT code and BoltzTraP2 26.3.1", "known_error": "In our tests on 28 metals, its plasma frequencies missed the measured ones by 13% in the median and were mostly too high, most of all in the magnets Fe and FeSn, at 1.7 and 2.6 times the measured."}, "notes": ["BoltzTraP2 interpolated the bands from 510 irreducible k-points. The sums over the Fermi surface are at 300 K, without spin–orbit coupling. The plasma frequency is Drude's, unscreened. All electrons are taken to have one mean free path λ, which isn't calculated. Correlations that make electrons heavier are left out."], "structure": {"origin_choice": 2, "cell": {"a": 4.172, "b": 6.79, "c": 6.01}, "sites": [["Ba", "2a", 0.25, 0.25, 0.1239], ["Ni", "4e", 0.25, 0.0683, 0.5885], ["Al", "2b", 0.25, 0.75, 0.4008]], "relaxed_in": "r²SCAN", "starting_structure": "a guess, made by putting other elements into a known structure and scaling its cell"}, "values": {"plasma_frequency_eV": 3.42, "rms_fermi_velocity_1e5_m_per_s": 4.81, "resistivity_times_mean_free_path_1e-16_ohm_m2": 21.3, "lowest_plasma_frequency_eV": 1.51, "highest_plasma_frequency_eV": 4.49, "resistivity_times_mean_free_path_along_best_axis_1e-16_ohm_m2": 13.3, "resistivity_times_mean_free_path_along_worst_axis_1e-16_ohm_m2": 71.1}, "ground_state": {"method": "r²SCAN", "program": "dft", "energy_above_hull_meV_per_atom": 106, "magnetic_order": "none"}, "notes_on_the_results": {"notes": ["The plasma frequency is 4.49 eV along a, 3.57 along b and 1.51 along c, with a root mean square of 3.42. On their own k-mesh, these sums have 0.41 states per eV and atom at the Fermi level.", "The resistivity times λ is 13.3 × 10⁻¹⁶ Ω m² along a, 19.4 along b and 71.1 along c, with a harmonic mean of 21.3."]}, "run_times": {"this_property": ["r²SCAN single point with band energies (8 atoms, 280 k-points, bands at 90 k-points): 13 s on 4 vCPUs (AMD EPYC).", "r²SCAN single point with band energies, 4 runs (8 atoms, 280 k-points): from 8 s (bands at 216 k-points) to 11 s (bands at 510 k-points) on 16 vCPUs (AMD EPYC), summing to 39 s.", "BoltzTraP2, band interpolation and Boltzmann transport, 3 runs (8 atoms, 5 bands): from 3 s (90 irreducible k-points) to 4 s (510 irreducible k-points) on 4 vCPUs (AMD EPYC), summing to 10 s.", "Together these used 12 vCPU-minutes."]}}